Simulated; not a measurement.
{"series": "Adsorption of water and the alcohols, ROH, on amorphous Ta₂O₅ with 4.7 OH per nm²", "what_changes": "the group R", "about": "These values are gathered from the members' own records, and the series may have further members that aren't given here. A pair of members is compared in the methods that have both. The methods disagree on it if two put it in opposite orders, each by more than any stated margin, and it's otherwise too close to tell if one is within that margin. Signs are counted likewise. A percentage is null where the mean size is within the margin. Agreement between methods doesn't show that they're right.", "quantities": [{"quantity": "adsorption energy, in eV", "methods_and_checks": ["Plane-wave PAW DFT, with one adsorbate in a periodic slab's cell. A learned potential proposed the poses, r²SCAN+rVV10 relaxed the best, and the other functionals took its lowest structure, which they relaxed again on metals and left as it was elsewhere, so another form may be lower in them. Each value is for the lowest structure found in which the adsorbate stays whole, counted from the clean slab and the free adsorbate, and is negative for binding. A member that reacted in every start, or in effect in its lowest structure, is missing. Reactions weren't searched for and no barrier was calculated, so a member with no remark on a lower product may be only metastable too. Members can also differ in their cell, as each one's coverage shows, and unlike surfaces in their slab's thickness and in how fully they're ended."], "members": [{"member": "H2O", "note": "0.8 per nm²; O bonded to the surface's Ta at 2.28 Å, reaching below the outermost atoms; counted from a metastable form of the clean slab; its class is unchecked against measurements", "r²SCAN+rVV10": -0.82, "rev-vdW-DF2": -0.7, "RPBE-D3": -0.65, "HSE06-D3": -0.71, "ωB97M-V": -0.81}, {"member": "MeOH", "note": "0.8 per nm²; O bonded to the surface's Ta at 2.32 Å, reaching below the outermost atoms; counted from a metastable form of the clean slab; its class is unchecked against measurements", "r²SCAN+rVV10": -1.04, "rev-vdW-DF2": -0.91, "RPBE-D3": -0.84, "HSE06-D3": -0.99, "ωB97M-V": -1.08}, {"member": "EtOH", "note": "0.8 per nm²; O bonded to the surface's Ta at 2.30 Å, reaching below the outermost atoms; counted from a metastable form of the clean slab; its class is unchecked against measurements; its own record has a doubt", "r²SCAN+rVV10": -1.2, "rev-vdW-DF2": -1.05, "RPBE-D3": -1.02, "HSE06-D3": -1.15, "ωB97M-V": -1.25}], "agreement": {"margin": 0.05, "all methods": {"on_each_member's_sign": {"agree": 3, "disagree": 0}, "on_each_pair's_order": {"agree": 3, "disagree": 0}}, "rev-vdW-DF2 against r²SCAN+rVV10": {"on_each_member's_sign": {"agree": 3, "disagree": 0}, "on_each_pair's_order": {"agree": 3, "disagree": 0}, "mean_difference": 0.133, "mean_absolute_difference_as_percent_of_the_mean_size": 13.1, "mean_absolute_difference_in_changes_between_members_as_percent_of_their_mean_size": 7.9}, "RPBE-D3 against r²SCAN+rVV10": {"on_each_member's_sign": {"agree": 3, "disagree": 0}, "on_each_pair's_order": {"agree": 3, "disagree": 0}, "mean_difference": 0.183, "mean_absolute_difference_as_percent_of_the_mean_size": 18.0, "mean_absolute_difference_in_changes_between_members_as_percent_of_their_mean_size": 7.9}, "HSE06-D3 against r²SCAN+rVV10": {"on_each_member's_sign": {"agree": 3, "disagree": 0}, "on_each_pair's_order": {"agree": 3, "disagree": 0}, "mean_difference": 0.07, "mean_absolute_difference_as_percent_of_the_mean_size": 6.9, "mean_absolute_difference_in_changes_between_members_as_percent_of_their_mean_size": 15.8}, "ωB97M-V against r²SCAN+rVV10": {"on_each_member's_sign": {"agree": 3, "disagree": 0}, "on_each_pair's_order": {"agree": 3, "disagree": 0}, "mean_difference": -0.0267, "mean_absolute_difference_as_percent_of_the_mean_size": 3.3, "mean_absolute_difference_in_changes_between_members_as_percent_of_their_mean_size": 15.8}}}]}